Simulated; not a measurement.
{"film": "amorphous In–Ga oxide (In:Ga = 1:2)", "defect": "one Cl in place of an O", "series": "Cl atoms in place of O in amorphous In–Ga oxide (In:Ga = 1:2), from site to site", "method": "Plane-wave PAW DFT in our DFT code, at the one k-point (¼, ¼, ¼) and at the film's own fixed lattice. r²SCAN found the structures, with the middle of a smooth cutoff at 330 eV in the searches and then at 540 eV. HSE06, DD-PBE0 and HISS are single points at those structures, at 510 eV. DD-PBE0 has 1/ε∞ = 0.284 of exact exchange, by the film's calculated ε∞, and HISS is a double range-separated hybrid. An even number of electrons was relaxed without spin, and then tested for a lower magnetic state in r²SCAN, but not in the hybrids. \"HSE06, relaxed\" is no single point, but has each structure converged again in HSE06. At each charge DFT relaxed starting structures about the site. Where a first round of those gave a form of the wanted sort, with an even number of electrons, a learned potential proposed more. The lowest form of that sort was taken, which needn't be the lowest in the cell. Where hops were searched, it then settled, step by step, into any lower minimum that it reaches with its charge kept, either over less than 0.2 eV or, if that minimum is no hop away, by a way no higher than its lowest hop. The film wasn't annealed about it. At +1 it's the ion Cl⁻ at the chosen O's site, or within 2.5 Å of it. At −1, r²SCAN searched for a form that traps two further electrons on metals, of which one lies within 4.2 Å of that site or of the ion. Where there is none, or the level (+1/−1) lies over the conduction edge, it's a shallow donor as far as this search shows, and any such trap is at most metastable. Its starts had the ion at or beside its site, so that form and level are for an ion that has had no time to diffuse away. Parting into a neutral vacancy and a distant ion is often lower, and is estimated apart, where both were calculated. That adds the vacancy's formation energy to that of the added ion that is its cell's lowest in r²SCAN, with no interaction or barrier. Charge 0 wasn't searched, since all three traps of one electron that we tested gave it to the band in a larger cell. A hop moves the defect by over 1.5 Å, or changes which anions are bonded to each other. It keeps its charge all the way, and in r²SCAN has a barrier back of at least 0.15 eV. Ways on which the charge leaves for a band weren't aimed at, and don't count. A move of under 2.5 Å counts only if the ion both loses a metal and gains one. Changing places with an O was hardly searched. A hop may only cross the void that it's in, and leaving that can take several times as much, so the lowest doesn't show how mobile it is. Its hops were aimed at places between the film's atoms. Most leave its own site vacant, though an O may move in. Those by way of a second vacancy, which may be far lower, weren't searched. A hop's barrier is r²SCAN's highest saddle over the start, with no zero-point energy or correction for images. Where it has several, those within 0.1 eV of that one were tested too, and some lower ones, as where its prefactor is large. Its rate adds the waiting time over any of them that lengthens the wait by a quarter or more in some method. An untested one may still be the slowest. A rate is along that one way, and counts no time in any minimum but the start. A hop's end may fall further. A single hop may be undone, so these aren't the activation energies of diffusion. Climbing-image nudged elastic bands (NEBs) ran towards the likeliest neighbouring minima. A saddle was sought at each hump, and any that converged was relaxed down both sides, until saddles, or NEBs with no hump, joined the two ends, or a few rounds had run. The lowest hops found are given, with each sort of end in turn. Rates are from harmonic transition-state theory with quantum modes and no thermal expansion, times Skodje and Truhlar's tunnelling factor for a parabolic barrier. A prefactor is one saddle's rate divided by exp(−barrier/kT), so it includes the zero-point energy, which the barrier leaves out. Every method's rate has r²SCAN's prefactor, in which any other mode within 15 cm⁻¹ of zero counts as 15. The modes are the whole cell's, at the lower cutoff. Structures and charges are r²SCAN's. A way that was still unjoined after a few rounds of NEBs was dropped, unless those put it under every joined hop, in which case more were run. In, Ga and Zn count as bonded to O, F or N within 2.65, 2.35 and 2.5 Å, and to Cl within 0.35 more. Two anions are bonded within 2.1 Å, or 2.3 with Cl. A metal's count of O leaves out an added O₂. Its bond to O is broken or made if it passes that length by 0.15 Å on both sides.", "film's_making": "The film is modelled by 8 cubic, periodic and stoichiometric cells of 180 atoms, with no surface and no hydrogen of their own. A learned potential cooled each from a melt, at 10 K/ps from 1,900 to 700 K, at no pressure. r²SCAN relaxed the cells to zero pressure, though a cube keeps a shear stress of about 1 GPa, and aged them: it put a vacancy (neutral, and +2) or a proton at each O, or a hydride beside each metal atom, relaxed, undid that and relaxed again, and kept any form that was over 0.04 eV lower with no O–O or metal–metal bond. A wider search can still find lower ones. A sputtered or ALD film isn't made so, and its structure may differ.", "known_errors": "At 14 sites of seven such defects in two compositions, r²SCAN's search was repeated with about twice the starts and paths. Two, of F and Cl in an O's place, found lower starts and hadn't ended. Of the others' 14 lowest barriers, eight stayed within 0.05 eV, and six fell, by 3 to 23%, so a lower hop is often missed. Converged again in cells four times as large, in r²SCAN at the lower cutoff, 13 barriers moved by 0.06 eV (root mean square; 4% of their mean), and one of them by about 20%. Another, which moves 26 atoms, didn't converge there. At the same structures, 94 r²SCAN barriers, none of them O₂'s, differed in VASP by 0.05 eV (root mean square; 4% of their mean), and the oxide ion's by 9%. Against the RPA at the same structures, 131 barriers of F, Cl, N₂ and the oxide ion differed by 8% in r²SCAN, 4% in HSE06, 5% in DD-PBE0 and 14% in HISS (root mean squares, over their mean of 1.3 eV). These defects' prefactors weren't tested, and nor was the harmonic approximation.", "lab_check": "We know of no measured barrier or rate that is surely this defect's, so these values are unchecked.", "cell": {"atoms": "In24 Ga48 O108", "side_Å": 12.97, "film's_density_g/cm³": 5.82}, "site": "cell 3, site 164 (InGa2), an O that was chosen at random, apart from its cell's others", "charges": [{"charge": "+1", "start": {"it_is": "a chloride ion", "its_anions": [{"atom": "Cl", "its_metals_(and_how_many_O_each_has)": "Ga at 2.45 Å (4 O), In at 2.60 Å (5 O), Ga at 2.63 Å (5 O)", "Bader_charge_e": -0.67}]}, "search": "18 relaxations at neighbouring places, 10 NEBs and 8 saddles, some of which may be the same", "hops": [{"hop": "Cl moves to another place", "its_move_Å": 3.35, "its_metals": {"kept": "none", "lost": "InGa2", "gained": "In2"}, "from_its_site_at_the_start_and_the_end_Å": [0.6, 3.1], "an_O_ends_within_1_Å_of_where_it_was": false, "saddles_on_the_way": 4, "film's_change": {"furthest_move": "Cl by 3.35 Å", "move_over_0.5_Å": "1 Cl, 1 Ga, 1 In and 4 O", "bonds_broken": "1 In–O and 2 Ga–O", "bonds_made": "2 In–O and 2 Ga–O"}, "saddle": {"its_unstable_mode_moves_most": "Cl", "its_anions": [{"atom": "Cl", "its_metals_(and_how_many_O_each_has)": "Ga at 2.46 Å (4 O), In at 2.81 Å (6 O)", "Bader_charge_e": -0.7}], "atoms_within_3.5_Å_of_the_moving_Cl_xyz": "Cl 0.00 0.00 0.00; Ga 0.10 1.13 -2.18; O 1.92 1.10 -1.50; O -2.35 -1.34 0.41; In -1.94 -0.10 2.04; O 0.46 -2.67 0.83; Ga 2.74 -0.32 -0.66; O -0.48 2.60 -1.18; Ga -2.77 -0.15 -0.95; O 0.20 -0.59 2.92; O -1.75 0.38 -2.44; O 2.83 -0.48 1.29; O 1.69 1.95 1.85; In 0.98 3.09 0.31; Ga -1.28 -2.99 0.21; O -3.07 1.39 0.18; Ga 0.67 1.18 3.10; Ga 1.23 -2.09 2.45; Ga -2.00 2.84 -0.11", "imaginary_wavenumber_cm⁻¹": 101}, "end": {"it_is": "a chloride ion", "its_anions": [{"atom": "Cl", "its_metals_(and_how_many_O_each_has)": "In at 2.46 Å (5 O), In at 2.72 Å (5 O)", "Bader_charge_e": -0.67}]}, "end_over_the_start_eV": {"r²SCAN": 2.18, "HSE06": 2.23, "DD-PBE0": 2.24, "HISS": 2.34}, "barrier_eV": {"r²SCAN": 2.43, "HSE06": 2.47, "DD-PBE0": 2.48, "HISS": 2.58, "HSE06, relaxed": 2.46}, "barrier's_range_across_methods": {"eV": 0.15, "percent_of_their_mean": 6}, "zero-point_change_eV": 0.0, "rates": {"100 °C": {"prefactor_THz": 23.0, "log10_of_the_rate_per_second": {"r²SCAN": -19.5, "HSE06": -20.0, "DD-PBE0": -20.2, "HISS": -21.5, "HSE06, relaxed": -19.8}, "range_in_decades": 2.0}, "250 °C": {"prefactor_THz": 24.0, "log10_of_the_rate_per_second": {"r²SCAN": -10.0, "HSE06": -10.4, "DD-PBE0": -10.5, "HISS": -11.5, "HSE06, relaxed": -10.3}, "range_in_decades": 1.4}, "400 °C": {"prefactor_THz": 24.0, "log10_of_the_rate_per_second": {"r²SCAN": -4.8, "HSE06": -5.1, "DD-PBE0": -5.2, "HISS": -5.9, "HSE06, relaxed": -5.0}, "range_in_decades": 1.1}}, "notes": ["At the end, relaxing in HSE06 led to another structure, with a move of 1.2 Å, so that has no value."]}], "barriers_of_the_other_hops_that_were_found,_in_r²SCAN_at_the_lower_cutoff_eV": [2.54]}], "note_on_the_runs": "A run of rough relaxations has up to four, with the time of all and the steps of the longest.", "run_times": ["rough r²SCAN relaxations of a search, in our DFT code, 5 runs (180 atoms): 648 to 1,469 s each on 4 vCPUs (Intel Xeon).", "rough r²SCAN bands, with their saddles and descents, in our DFT code, 10 runs (180 atoms): 217 to 3,179 s each on 4 vCPUs (AMD EPYC, AMD EPYC 9755, Intel Xeon).", "r²SCAN saddle search and single point, in our DFT code (180 atoms): 695 s on 8 vCPUs (Intel Xeon).", "single points in HSE06, DD-PBE0, HISS, with the search for lower states, in our DFT code, 2 runs (180 atoms): 44 to 62 s each on one H100.", "HSE06 saddle search and single point, in our DFT code (180 atoms): 46 s on one H100.", "r²SCAN relaxation and single point, in our DFT code (180 atoms): 539 s on 8 vCPUs (Intel Xeon).", "HSE06 relaxation and single point, in our DFT code (180 atoms): 24 s on one H100.", "the whole cell's rough r²SCAN force constants, by finite differences, in our DFT code, 2 runs (180 atoms): 200 to 323 s each on one H100."]}